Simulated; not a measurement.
{"formula": "K5AtO6", "space_group": "C2/m", "property": "band gap", "method": {"name": "HSE06, without phonons or spin–orbit coupling, but for the values that name the coupling", "program": "dft", "known_error": "In our tests on 150 semiconductors to which it gave 1 to 4 eV, HSE06 missed the measured gap by 0.3 eV on average, and was up to about 1 eV too narrow in ionic ones."}, "notes": ["The change that spin–orbit coupling makes to the gap is from HSE06 made self-consistent with it.", "Coordinates of k are in the reciprocal axes of the conventional cell.", "The remaining notes are on the crystal's structure and ground state.", "Nearly all the compounds of At from which the hull is built are copies of like elements' compounds, so a missing competing phase is likelier than usual.", "Spin–orbit coupling, left out unless a result names it, is strong in At. In our r²SCAN tests it raised four astatides' formation energies by 0.2 eV per At atom, lowered KAtF₄'s by as much, and narrowed the astatides' gaps by up to 0.9 eV."], "values": {"band_gap_eV": 2.61, "gap_type": "indirect", "valence_top_at": "zone-boundary point k = (0.5, 0.5, −0.5)", "conduction_bottom_at": "Γ", "least_direct_gap_eV": 2.68, "least_direct_gap_at": "Γ", "band_gap_with_spin_orbit_eV": 2.65, "least_direct_gap_with_spin_orbit_eV": 2.72}, "structure": {"cell": {"a": 6.541, "b": 11.118, "c": 6.343, "beta": 110.95}, "sites": [["K", "2a", 0, 0, 0], ["K", "4g", 0, 0.3294, 0], ["K", "4h", 0, 0.1655, 0.5], ["At", "2d", 0, 0.5, 0.5], ["O", "4i", 0.3147, 0, 0.6946], ["O", "8j", 0.1938, 0.3713, 0.7001]], "relaxed_in": "r²SCAN", "starting_structure": "a guess, made by putting other elements into another crystal's structure, with its cell estimated from like compounds, by learned potentials and a fit to DFT's volumes"}, "ground_state": {"method": "r²SCAN", "program": "dft", "energy_above_hull_meV_per_atom": 0, "band_gap_eV": 1.51, "band_gap_with_spin_orbit_eV": 1.54, "magnetic_order": "none"}, "run_times": {"this_property": ["HSE06 single point with band energies, 2 runs (12 atoms): 8 s (3×3×3 k-mesh, bands at 1 k-point) and 25 s (40 k-points, bands at 2 k-points) on 16 vCPUs.", "HSE06+SOC single point with band energies (12 atoms, 3×3×3 k-mesh, bands at 1 k-point): 2.8 min on 16 vCPUs (Intel Xeon).", "Together these used 54 vCPU-minutes."]}}